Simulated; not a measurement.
{"formula": "BaAcAg4", "space_group": "P6/mmm", "property": "plasma frequency and Fermi velocity", "method": {"name": "r²SCAN", "program": "The DFT code and BoltzTraP2 26.3.1", "known_error": "In our tests on 28 metals, its plasma frequencies missed the measured ones by 13% in the median and were mostly too high, most of all in the magnets Fe and FeSn, at 1.7 and 2.6 times the measured."}, "notes": ["BoltzTraP2 interpolated the bands from 1680 irreducible k-points. The sums over the Fermi surface are at 300 K, without spin–orbit coupling. The plasma frequency is Drude's, unscreened. All electrons are taken to have one mean free path λ, which isn't calculated. Correlations that make electrons heavier are left out."], "structure": {"cell": {"a": 4.844, "c": 8.441}, "sites": [["Ba", "1a", 0, 0, 0], ["Ac", "1b", 0, 0, 0.5], ["Ag", "4h", "1/3", "2/3", 0.2732]], "relaxed_in": "r²SCAN", "starting_structure": "a guess, made by putting other elements into another crystal's structure, and relaxing or resizing it with learned potentials"}, "values": {"plasma_frequency_eV": 3.87, "rms_fermi_velocity_1e5_m_per_s": 5.13, "resistivity_times_mean_free_path_1e-16_ohm_m2": 19.2, "lowest_plasma_frequency_eV": 2.4, "highest_plasma_frequency_eV": 4.42, "resistivity_times_mean_free_path_along_best_axis_1e-16_ohm_m2": 15.5, "resistivity_times_mean_free_path_along_worst_axis_1e-16_ohm_m2": 36.3}, "ground_state": {"method": "r²SCAN", "program": "dft", "energy_above_hull_meV_per_atom": 2, "magnetic_order": "none"}, "notes_on_the_results": {"notes": ["The plasma frequency is 4.42 eV in the ab plane and 2.40 along c, with a root mean square of 3.87. On their own k-mesh, these sums have 0.62 states per eV and atom at the Fermi level.", "The resistivity times λ is 15.5 × 10⁻¹⁶ Ω m² in the ab plane and 36.3 along c, with a harmonic mean of 19.2."]}, "run_times": {"this_property": ["r²SCAN single point with band energies, 2 runs (6 atoms, 320 k-points): 24 s (bands at 56 k-points) and 34 s (bands at 120 k-points) on 4 vCPUs (Intel Xeon).", "r²SCAN single point with band energies, 8 runs (6 atoms, 320 k-points): from 14 s (bands at 240 k-points) to 45 s (bands at 675 k-points) on 16 vCPUs (Intel Xeon), summing to 3.9 min.", "BoltzTraP2, band interpolation and Boltzmann transport, 5 runs (6 atoms, 5 bands): from 5 s (56 irreducible k-points) to 25 s (1,680 irreducible k-points) on 4 vCPUs (Intel Xeon), summing to 59 s.", "Together these used 70 vCPU-minutes."]}}